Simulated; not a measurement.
{"property": "nucleation of a metal on a surface: a small cluster, flat against heaped", "metal": "Cu", "atoms": 5, "substrate": "bare monoclinic HfO₂(-111)", "series": ["Cu clusters on bare monoclinic HfO₂(-111), by the number of atoms", "Clusters of 5 atoms on bare monoclinic HfO₂(-111), by the metal", "Clusters of 5 Cu atoms, by the substrate"], "slab": "The slab was cut from the bulk crystal, with 3 trilayers, of which the lowest is held. Its back is bare and relaxed. Its cell has 108 atoms.", "method": "Plane-wave PAW DFT, with a dipole correction, a 2×2 k-mesh and 0.03 eV of Gaussian smearing, from which the energies are extrapolated to none. r²SCAN+rVV10 (cutoff 570 eV) chose the structures. PBEsol (510 eV) and rev-vdW-DF2 (510 eV) relaxed those again wherever they give a value, with no wider search. All are on r²SCAN+rVV10's lattice. In the DFT code each final energy had a search for lower electronic states with collinear spins, which doesn't try every magnetic order. There is no spin–orbit, zero-point or thermal term, and no vibrations were calculated. The free atom is in each method's lowest state, which needn't be the real atom's.", "search": "The learned potentials PET-MAD-S v1.6.0 and PET-OMat-S v1.0.0 (with D3) and a third one relaxed 490 random, grown and altered starts, and any that split or came within 4.3 Å of its periodic image was dropped. r²SCAN+rVV10 at 450 eV on a 1×1 k-mesh shifted off Γ began to relax 24 of their low structures, and went on with 9, of which 5 had the full settings. A potential also chose some of the relaxations' steps, but every structure here ends on DFT's own forces (at most 0.06 eV/Å, or 0.08 in the other relaxed methods).", "definitions": "A cluster is heaped if an atom sits on top of others, or stands over 1.2 Å above one and clearly further from the slab, so an upright one counts. Any other is called flat, and can be tilted, puckered or even three-dimensional. Either may be a saddle. One under which a bond of the slab has parted counts apart, as reacted. Reactions, alloying and defects weren't searched for. But for their difference, the energies are of the lower of flat and heaped, and a positive binding is a gain.", "known_errors": "This method missed our own marks against measurements. In r²SCAN+rVV10, dimers' binding on metals had a median error of 47% (0.09 eV; always guessing the measured median gives 34%), too strong in 6 of 14, with the right sign in 10 of 11 changes over 0.1 eV. Lone atoms' binding, nearly all on metals, had a median error of 26% (0.53 eV; always guessing the measured median gives 15%), too strong in 21 of 26, with the right sign in 48 of 62 changes over 0.1 eV. Whether the flat cluster of six is the lower gave the observed wetting in 50 of 59 pairs, and wrongly said 'wets' in 9 and 'does not wet' in 0, while guessing that metals alone are wetted gets 50. No nitride, silica or passivated face was among these. A search of twice the effort from another seed, on 25 random pairs of this sort, ended over 0.1 eV lower for 8 of 129 structures and as much higher for 1 (by at most 1.2 eV, or 11% of that one's binding against free atoms). It found 6 forms that the first hadn't, and missed 3. With a denser mesh (and a metal one layer thicker) or a wider sheet, the binding per atom of 12 clusters of four against free atoms moved by at most 0.09 eV (2%). Heaped less flat moved by at most 0.11 eV (10% of its mean size), but for one case whose new search missed the lowest heap, by 2.0 eV.", "energies_eV": {"heaped less flat, for the whole cluster (positive if flat is lower)": {"r²SCAN+rVV10": 0.59, "PBEsol": 0.56, "rev-vdW-DF2": 0.41}, "binding per atom, against lone adatoms": {"r²SCAN+rVV10": 1.14, "PBEsol": 1.27, "rev-vdW-DF2": 1.11}, "binding of the last atom, against a lone adatom": {"r²SCAN+rVV10": 1.51, "PBEsol": 1.66, "rev-vdW-DF2": 1.3}, "energy per atom over the bulk metal": {"r²SCAN+rVV10": 1.33, "PBEsol": 1.34, "rev-vdW-DF2": 1.22}, "binding per atom, against free atoms": {"r²SCAN+rVV10": 2.81, "PBEsol": 2.74, "rev-vdW-DF2": 2.38}, "binding against two clusters, of 3 and 2 atoms": {"r²SCAN+rVV10": 1.55, "PBEsol": 1.55, "rev-vdW-DF2": 1.2}}, "agreement_on_the_sign": {"heaped less flat, for the whole cluster (positive if flat is lower)": "all 3 methods agree", "binding per atom, against lone adatoms": "all 3 methods agree"}, "reacted_over_the_lowest_intact_in_r²SCAN+rVV10_eV": -0.03, "structures_in_r²SCAN+rVV10": {"surface_cell_ang": [[11.87, 0.0], [-4.94, 11.03]], "flat": {"shape": "planar", "raised_atoms": 0, "distances_between_neighbours_ang": [2.28, 2.29, 2.35, 2.36, 2.4, 2.41, 2.45], "each_atom's_nearest_in_the_slab_ang": ["O 2.10", "Hf 2.95, O 3.06, O 3.36", "O 1.99", "O 1.91", "O 1.91"], "heights_over_the_clean_slab's_highest_atom_but_H_ang": [0.93, 1.48, 1.0, 0.95, 0.96], "largest_move_of_a_slab_atom_but_H_ang": 0.44, "bader_charge_e": 0.21, "atoms'_Hirshfeld_moments_muB": [0.2, 0.2, 0.1, 0.1, 0.1], "moment_of_the_cell_muB": 1.0, "highest_filled_and_lowest_empty_level_on_the_mesh_from_the_vacuum_eV": [-4.41, -3.85], "binding_within_the_cluster_lifted_off_and_frozen_eV": 9.18, "binding_of_that_frozen_cluster_to_the_slab_eV": 4.86, "distance_to_its_periodic_image_ang": 7.8, "atoms_from_its_middle_ang": ["Cu 1.03 1.48 -0.13", "Cu -0.69 -0.13 0.41", "Cu 1.40 -0.94 -0.06", "Cu -0.42 -2.41 -0.12", "Cu -1.32 2.00 -0.10"], "nearest_slab_atoms_ang": ["O -0.97 3.62 -1.07", "O -1.55 -3.65 -1.04", "O 2.25 -1.09 -1.85", "O 1.99 2.82 -1.43", "O -1.11 1.22 -2.64", "Hf 0.08 -0.58 -2.39", "O -1.87 -1.15 -2.21", "O -3.65 2.72 -1.62", "Hf 3.21 0.87 -1.93", "Hf 0.18 2.82 -2.60", "O 0.52 -2.59 -3.00", "Hf -3.06 0.61 -2.22", "O 1.35 0.98 -3.18", "O 1.35 -4.65 -1.55", "Hf -0.47 -4.52 -2.57", "Hf 2.59 -3.10 -2.24", "Hf -3.14 -2.80 -2.01"]}, "heaped": {"shape": "three-dimensional", "raised_atoms": 1, "distances_between_neighbours_ang": [2.24, 2.31, 2.34, 2.34, 2.36, 2.38, 2.38], "each_atom's_nearest_in_the_slab_ang": ["O 1.90", "Hf 2.87, O 2.94", "O 1.85", "O 1.92", "O 4.14"], "heights_over_the_clean_slab's_highest_atom_but_H_ang": [1.09, 1.39, 1.18, 0.81, 3.13], "largest_move_of_a_slab_atom_but_H_ang": 0.55, "bader_charge_e": 0.17, "atoms'_Hirshfeld_moments_muB": [-0.1, -0.1, -0.1, -0.1, -0.4], "moment_of_the_cell_muB": -1.0, "highest_filled_and_lowest_empty_level_on_the_mesh_from_the_vacuum_eV": [-3.96, -3.36], "binding_within_the_cluster_lifted_off_and_frozen_eV": 8.3, "binding_of_that_frozen_cluster_to_the_slab_eV": 5.15, "distance_to_its_periodic_image_ang": 7.8, "atoms_from_its_middle_ang": ["Cu 1.53 -0.49 -0.43", "Cu -0.59 0.50 -0.13", "Cu -0.33 -1.85 -0.34", "Cu -1.01 2.63 -0.71", "Cu 0.41 -0.79 1.61"], "nearest_slab_atoms_ang": ["O -1.34 -2.89 -1.50", "O 2.43 -0.23 -2.08", "O -0.70 4.34 -1.53", "O -0.86 2.02 -3.20", "Hf 0.28 0.21 -2.85", "O -3.39 3.52 -2.09", "Hf -2.79 1.41 -2.67", "Hf 0.46 3.60 -3.06", "O -1.64 -0.39 -2.73", "Hf 2.84 -2.29 -2.67", "O 1.61 -3.84 -2.00", "Hf -0.22 -3.73 -3.02", "O 0.79 -1.77 -3.44", "Hf -2.91 -2.01 -2.47"]}, "reacted": {"shape": "planar", "distances_between_neighbours_ang": [2.32, 2.34, 2.35, 2.36, 2.4, 2.41, 2.43], "each_atom's_nearest_in_the_slab_ang": ["Hf 2.91, O 3.15, O 3.22, O 3.31", "O 1.91", "O 1.94", "O 1.90", "Hf 2.73, O 2.82"], "heights_over_the_clean_slab's_highest_atom_but_H_ang": [1.55, 0.98, 1.02, 1.01, 1.33], "slab_bonds_parted": {"Hf–O": 1}, "largest_move_of_a_slab_atom_but_H_ang": 0.89, "bader_charge_e": 0.21, "atoms'_Hirshfeld_moments_muB": [0.2, 0.2, 0.2, 0.0, 0.2], "moment_of_the_cell_muB": 1.0, "highest_filled_and_lowest_empty_level_on_the_mesh_from_the_vacuum_eV": [-4.24, -3.61], "distance_to_its_periodic_image_ang": 7.5, "atoms_from_its_middle_ang": ["Cu -0.67 -0.33 0.37", "Cu 0.43 -2.41 -0.20", "Cu 0.49 1.61 -0.16", "Cu -1.92 1.58 -0.17", "Cu 1.67 -0.45 0.16"], "nearest_slab_atoms_ang": ["O -2.62 3.01 -1.22", "O -0.18 -3.95 -1.14", "O 0.40 3.27 -1.15", "O 0.24 0.85 -2.59", "O -0.53 -1.62 -2.50", "Hf -1.65 0.04 -2.34", "Hf 1.46 -0.92 -2.52", "O 3.45 -1.36 -1.83", "Hf 1.52 2.49 -2.69", "Hf -1.83 -3.23 -2.12", "O -2.93 -1.44 -1.64", "O 1.86 -2.91 -3.12", "O -3.59 0.84 -2.98", "O 3.36 2.48 -1.67"]}}, "lone_adatom": {"binding_against_the_free_atom_eV": {"r²SCAN+rVV10": 1.67, "PBEsol": 1.47, "rev-vdW-DF2": 1.27}, "in_r²SCAN+rVV10": {"each_atom's_nearest_in_the_slab_ang": ["O 1.89"], "heights_over_the_clean_slab's_highest_atom_but_H_ang": [0.85], "largest_move_of_a_slab_atom_but_H_ang": 0.33, "bader_charge_e": 0.09, "atoms'_Hirshfeld_moments_muB": [0.6], "moment_of_the_cell_muB": 1.0, "highest_filled_and_lowest_empty_level_on_the_mesh_from_the_vacuum_eV": [-4.68, -3.2]}}, "free_atom's_unpaired_electrons": {"r²SCAN+rVV10": 1.0, "PBEsol": 1.0, "rev-vdW-DF2": 1.0, "HSE06+D3(BJ)": 1.0}, "bulk_metal_cohesive_energy_eV": {"r²SCAN+rVV10": 4.14, "PBEsol": 4.08, "rev-vdW-DF2": 3.6}, "clean_slab_in_r²SCAN+rVV10": {"band_edges_from_the_vacuum_on_a_2x2_mesh_through_Gamma_eV": [-6.84, -2.35]}, "other_runs": "Those of the lone adatom, the clean slab and the other references are in this pair's record of two atoms, and each smaller cluster's in its own.", "run_times": ["relaxations with a learned potential, and not DFT, 5 runs (113 atoms): 1 to 20 s each on one shared H100.", "search for a cluster's structures on the learned potential PET-MAD-S v1.6.0 (113 atoms): 715 s on 8 vCPUs (AMD EPYC).", "search for a cluster's structures on the learned potential PET-OMat-S v1.0.0 (113 atoms): 907 s on 8 vCPUs (AMD EPYC).", "r²SCAN+rVV10 points of a first look at a cluster, in the DFT code, 10 runs (113 atoms): 199 to 295 s each on 8 vCPUs (AMD EPYC).", "r²SCAN+rVV10 points of a first look at a cluster (first steps chosen on PET-MAD-S v1.6.0, corrected to them), in the DFT code, 5 runs (113 atoms): 258 to 373 s each on 8 vCPUs (AMD EPYC).", "r²SCAN+rVV10 points of a first look at a cluster (first steps chosen on PET-OMat-S v1.0.0, corrected to them), in the DFT code, 9 runs (113 atoms): 264 to 382 s each on 8 vCPUs (AMD EPYC, Intel Xeon).", "r²SCAN+rVV10 points that relax a cluster (first steps chosen on PET-OMat-S v1.0.0, corrected to them), in the DFT code, 2 runs (113 atoms): 292 to 710 s each on 8 vCPUs (AMD EPYC).", "r²SCAN+rVV10 points that relax a cluster, in the DFT code, 3 runs (113 atoms): 397 to 645 s each on 8 vCPUs (AMD EPYC).", "r²SCAN+rVV10 points that relax a cluster (first steps chosen on PET-MAD-S v1.6.0, corrected to them), in the DFT code, 4 runs (113 atoms): 241 to 1,094 s each on 8 vCPUs (AMD EPYC).", "r²SCAN+rVV10 points that relax a cluster, with the search for lower states (first steps chosen on PET-OMat-S v1.0.0, corrected to them), in the DFT code, 2 runs (113 atoms): 579 to 797 s each on 16 vCPUs (AMD EPYC).", "r²SCAN+rVV10 points that relax a cluster, with the search for lower states, in the DFT code, 3 runs (113 atoms): 1,665 to 2,169 s each on 16 vCPUs (AMD EPYC).", "PBEsol points that relax a cluster, with the search for lower states (first steps chosen on PET-OMat-S v1.0.0, corrected to them), in the DFT code, 2 runs (113 atoms): 472 to 907 s each on 16 vCPUs (AMD EPYC).", "rev-vdW-DF2 points that relax a cluster, with the search for lower states (first steps chosen on PET-OMat-S v1.0.0, corrected to them), in the DFT code, 2 runs (113 atoms): 562 to 848 s each on 16 vCPUs (AMD EPYC).", "r²SCAN+rVV10 single points of a cluster lifted off its slab, with the search for lower states, in the DFT code, 2 runs (5 atoms): 132 to 184 s each on 8 vCPUs (AMD EPYC)."]}